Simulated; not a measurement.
{"formula": "Ba6Rh5O16", "space_group": "Cmce", "property": "magnetic ground state among collinear orders", "method": {"name": "r²SCAN", "program": "dft", "known_error": "On oxides and halides that come out as metals without a U in our tests, it told rightly whether a magnet has a net moment or is an antiferromagnet in 25 of 44, and gave moments to 32 of 38 that have no magnetic order. Its competing phases and elements may have used any of our builds. Put on one zero, their energies agreed within 0.13 meV per atom in nine of ten, but about one magnetic run in fifty ended in another state."}, "notes": ["The moments are spins alone, and a site's is that within a sphere whose radius is about 0.4 of its atom's shortest bond. That holds only a third to three quarters of a 4d or 5d ion's spin.", "A label such as Rh1 counts that element's sites, in the structure's order.", "Without a U, r²SCAN can turn an insulating oxide or halide with moments into a metal.", "r²SCAN can give a metal moments that are too large, or that the real one lacks, and can choose the wrong order."], "caution": "Some of these results are doubtful; see the notes after them.", "values": {"magnetic_order": "ferromagnetic", "kind_of_order_is_decided_in_this_method": false, "net_moment_μB_per_formula_unit": 3.0, "magnetisation_T": 0.088, "site_moments_μB": {"Rh1": -0.03, "Rh2": 0.09, "Rh3": 0.65, "O1": 0.27, "O3": 0.08, "O5": 0.05}, "spin_polarisation_at_fermi_level_percent": -94, "whole_band_gap_of_the_insulating_spin_eV": 0.48, "list_of_orders": [{"order": "parallel spins", "energy_meV_per_magnetic_atom": 0}, {"order": "the ground state's order", "energy_meV_per_magnetic_atom": 5.6}, {"order": "spins opposed in none of the Rh3–Rh3 pairs at 3.88 Å and all at 7.14 Å", "energy_meV_per_magnetic_atom": 6.7}, {"order": "spins opposed in all of the Rh3–Rh3 pairs at 3.88 Å, all of the Rh2–Rh2 pairs at 4.94 Å and all of the Rh3–Rh3 pairs at 7.14 Å", "energy_meV_per_magnetic_atom": 107}]}, "structure": {"cell": {"a": 5.789, "b": 13.314, "c": 20.605}, "sites": [["Ba", "8f", 0, 0.088, 0.3242], ["Ba", "8f", 0, 0.1157, 0.8383], ["Ba", "8f", 0, 0.1436, 0.5234], ["Rh", "4a", 0, 0, 0], ["Rh", "8f", 0, 0.1213, 0.0906], ["Rh", "8f", 0, 0.2496, 0.1873], ["O", "8e", 0.25, 0.2543, 0.25], ["O", "8f", 0, 0.0913, 0.1875], ["O", "8f", 0, 0.1053, 0.6801], ["O", "8f", 0, 0.1519, 0.9945], ["O", "16g", 0.2247, 0.2309, 0.1152], ["O", "16g", 0.2377, 0.0155, 0.0703]], "relaxed_in": "r²SCAN", "starting_structure": "a guess, made by putting other elements into another crystal's structure, and relaxing or resizing it with learned potentials"}, "ground_state": {"method": "r²SCAN", "program": "dft", "energy_above_hull_meV_per_atom": 0}, "notes_on_the_results": {"notes": ["By their coarse meshes of k-points, the list's energies can be several meV off.", "The polarisation is averaged over about 0.1 eV, and is negative since it favours the minority spin.", "The magnetic order is undecided, since the lowest states are too close to rank with confidence. One of them has opposed spins and no net moment, and the values are for another. The pairs that O bridges at over 140° are Rh–O–Rh at 3.88 Å (176°).", "This is the lowest state found from 16 collinear starts. The list's distances and energies, per magnetic atom, are from rougher runs with fewer k-points, on the structure relaxed from parallel spins. With the two compared states relaxed and with the full k-points, the best other state lies 3.4 meV per magnetic atom higher. The list leaves out further states, from +51 up. The atoms that count as magnetic here are 2/5 of the Rh.", "It is a half-metal, with its gap in the majority spin. The polarisation's average reaches an edge of that gap, so the polarisation isn't a half-metal's 100% in the other spin, and the crystal may only be near one.", "The ground state leaves out spin–orbit coupling, which is strong on Rh, and can change or remove the moments, and with them the order and any gap."]}}